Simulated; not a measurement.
{"property": "energy of slip along a plane", "host": "CdSe", "host_structure": "wurtzite", "slip": "slip by 1/3[2 -1 -1 0] on (0 0 0 1), in the shuffle set", "series": ["The slip by 1/3[2 -1 -1 0] on (0 0 0 1), in the shuffle set in wurtzite crystals", "Slip in wurtzite CdSe"], "definition": "It's the generalised stacking-fault energy: the excess over the perfect crystal, for each unit of area, as the crystal above a plane slips on that below. Its highest value is the unstable fault energy, and isn't a dislocation's Peierls barrier. On the straight path the atoms and the cell relax only along the normal. Its second half mirrors its first. On the free path they also relax sideways, at right angles to the vector. No atom relaxes along the vector, and the plane keeps its smallest cell, so a lower route may exist. Where the plane has unlike gaps between its layers of atoms, the curve is for one of them, which the structure shows.", "method": "r²SCAN, with plane waves and PAW, in a leaning periodic cell of 12 atoms with no vacuum, and one slip plane in its 21 Å. The learned potential PET-MAD mapped 165 shifts, up to 1.5 Å to either side of the straight path. Its lowest route gave the free path's starts. The plane waves faded out smoothly about a cutoff of 450 eV, with Gaussian smearing of 0.05 eV, and energies are taken to zero width. It was relaxed on 6×6×1 (generalised) k-points, and its energy is on 11×11×1 (generalised). The DFT code's search for lower electronic states ran on each final structure, and included magnetic ones. HSE06, PBEsol and LDA repeated the highest points as single points on r²SCAN's structures, at 300, 300 and 300 eV. The structures were scaled by 0.992 for PBEsol and 0.980 for LDA, which brings the pure host to that functional's own volume. HSE06 took the coarser mesh, and its energies add r²SCAN's change from that to the finer one. There is no spin–orbit coupling, and no vibration or temperature. Neighbours are listed out to 3.24 Å, or to 1.22 times the nearest one's distance if that is more.", "known_errors": "The energy of slip hasn't been checked against measurements. Cells half as long again moved six curves' tops by 0.3% on average. A search on a wider grid, with about four times the points, found no lower unbroken path for any of 20 curves drawn at random.", "geometry_r2SCAN": {"vector_in_the_printed_cells_ang": [-2.17, 3.758, 0.0], "its_length_ang": 4.34, "gap_between_the_atomic_planes_ang": 2.661}, "straight_path": {"highest_energy_mJ_per_m2": {"r2SCAN": 500, "HSE06": 541, "PBEsol": 476, "LDA": 496}, "agreement": "The methods agree on the sign. They span 65, or 13% of their mean size.", "its_share_of_the_vector": 0.5, "steepest_slope_r2SCAN_GPa": 3.92, "curve_r2SCAN": {"share_of_the_vector": [0.062, 0.125, 0.188, 0.25, 0.312, 0.375, 0.438, 0.5], "energy_mJ_per_m2": [10.8, 43.3, 98.2, 176, 273, 378, 465, 500], "restoring_stress_GPa": [0.79, 1.61, 2.44, 3.26, 3.84, 3.74, 2.42, 0.0], "expansion_along_the_normal_ang": [0.0, -0.02, -0.04, -0.06, -0.08, -0.09, -0.09, -0.09], "gap_on_the_mesh_eV": [1.72, 1.7, 1.66, 1.6, 1.51, 1.4, 1.31, 1.27], "shortest_distance_across_the_plane_ang": ["Cd–Se 2.66", "Cd–Se 2.68", "Cd–Se 2.70", "Cd–Se 2.74", "Cd–Se 2.80", "Cd–Se 2.90", "Cd–Se 3.05", "Cd–Se 3.22"]}, "at_the_highest_point_r2SCAN": {"on_the_coarser_mesh_mJ_per_m2": 500, "nearest_inequivalent_atoms": [{"element": "Cd", "height_ang": -4.81, "neighbours_ang": "3 Se at 2.656, 1 Se at 2.665", "bader_charge_e": 0.82}, {"element": "Se", "height_ang": -2.15, "neighbours_ang": "1 Cd at 2.665, 3 Cd at 2.682", "bader_charge_e": -0.79}, {"element": "Cd", "height_ang": -1.19, "neighbours_ang": "3 Se at 2.682, 2 Se at 3.220", "bader_charge_e": 0.87}, {"element": "Se", "height_ang": 1.19, "neighbours_ang": "3 Cd at 2.697, 2 Cd at 3.220", "bader_charge_e": -0.88}, {"element": "Cd", "height_ang": 2.19, "neighbours_ang": "1 Se at 2.652, 3 Se at 2.697", "bader_charge_e": 0.8}, {"element": "Se", "height_ang": 4.84, "neighbours_ang": "4 Cd at 2.653", "bader_charge_e": -0.82}], "cell_ang": [[4.34, 0.0, 0.0], [2.17, 3.758, 0.0], [-1.085, 1.879, 21.147]], "atoms_ang": ["Se 4.340 2.506 1.389", "Cd 2.170 1.253 2.270", "Se 2.170 1.253 4.935", "Cd 4.340 2.506 5.893", "Se 3.255 4.385 8.272", "Cd 1.085 3.132 9.270", "Se 1.085 3.132 11.921", "Cd 3.255 4.385 12.794", "Se 3.255 4.385 15.456", "Cd 1.085 3.132 16.335", "Se 1.085 3.132 18.996", "Cd 3.255 4.385 19.875"]}}, "free_path": {"highest_energy_mJ_per_m2": {"r2SCAN": 422, "HSE06": 479, "PBEsol": 398, "LDA": 404}, "agreement": "The methods agree on the sign. They span 81, or 19% of their mean size.", "its_share_of_the_vector": 0.5, "curve_r2SCAN": {"share_of_the_vector": [0.062, 0.125, 0.188, 0.25, 0.312, 0.375, 0.438, 0.5, 0.562, 0.625, 0.688, 0.75, 0.812, 0.875, 0.938], "energy_mJ_per_m2": [10.7, 42.8, 95.9, 168, 253, 337, 399, 422, 399, 337, 253, 168, 95.9, 42.8, 10.7], "restoring_stress_GPa": [0.79, 1.58, 2.33, 2.96, 3.23, 2.84, 1.64, 0.0, -1.63, -2.84, -3.23, -2.96, -2.33, -1.58, -0.79], "expansion_along_the_normal_ang": [0.0, -0.02, -0.04, -0.08, -0.12, -0.17, -0.21, -0.23, -0.21, -0.17, -0.12, -0.08, -0.04, -0.02, 0.0], "move_to_the_side_ang": [0.01, 0.06, 0.13, 0.24, 0.39, 0.56, 0.72, 0.79, 0.72, 0.56, 0.39, 0.24, 0.13, 0.06, 0.01], "gap_on_the_mesh_eV": [1.72, 1.7, 1.66, 1.6, 1.51, 1.41, 1.33, 1.31, 1.33, 1.41, 1.51, 1.6, 1.66, 1.7, 1.72], "shortest_distance_across_the_plane_ang": ["Cd–Se 2.66", "Cd–Se 2.68", "Cd–Se 2.70", "Cd–Se 2.74", "Cd–Se 2.80", "Cd–Se 2.89", "Cd–Se 3.03", "Cd–Se 3.20", "Cd–Se 3.03", "Cd–Se 2.89", "Cd–Se 2.80", "Cd–Se 2.74", "Cd–Se 2.70", "Cd–Se 2.68", "Cd–Se 2.66"]}, "at_the_highest_point_r2SCAN": {"on_the_coarser_mesh_mJ_per_m2": 423, "nearest_inequivalent_atoms": [{"element": "Cd", "height_ang": -4.71, "neighbours_ang": "3 Se at 2.657, 1 Se at 2.662", "bader_charge_e": 0.82}, {"element": "Se", "height_ang": -2.05, "neighbours_ang": "1 Cd at 2.634, 1 Cd at 2.662, 2 Cd at 2.685", "bader_charge_e": -0.79}, {"element": "Cd", "height_ang": -1.13, "neighbours_ang": "1 Se at 2.634, 2 Se at 2.685, 2 Se at 3.203", "bader_charge_e": 0.87}, {"element": "Se", "height_ang": 1.13, "neighbours_ang": "1 Cd at 2.666, 2 Cd at 2.725, 2 Cd at 3.203", "bader_charge_e": -0.87}, {"element": "Cd", "height_ang": 2.15, "neighbours_ang": "1 Se at 2.647, 1 Se at 2.666, 2 Se at 2.725", "bader_charge_e": 0.79}, {"element": "Se", "height_ang": 4.8, "neighbours_ang": "1 Cd at 2.647, 3 Cd at 2.654", "bader_charge_e": -0.82}], "cell_ang": [[4.34, 0.0, 0.0], [2.17, 3.758, 0.0], [-1.772, 1.483, 21.006]], "atoms_ang": ["Se 4.455 2.572 1.482", "Cd 2.288 1.321 2.365", "Se 2.198 1.269 5.025", "Cd 4.336 2.504 5.941", "Se 2.699 4.064 8.208", "Cd 0.565 2.832 9.228", "Se 0.502 2.795 11.874", "Cd 2.671 4.048 12.747", "Se 2.676 4.051 15.408", "Cd 0.507 2.798 16.288", "Se 0.508 2.799 18.948", "Cd 2.678 4.052 19.829"]}}, "perfect_crystal_r2SCAN": {"space_group": "P6_3mc (186)", "unstrained_cell_to_which_the_indices_refer": {"a_ang": 4.34, "b_ang": 4.34, "c_ang": 7.078, "alpha": 90.0, "beta": 90.0, "gamma": 120.0}, "bulk_modulus_at_fixed_shape_and_sites_GPa": 51, "unstrained_gap_eV": 1.11, "atoms": [{"element": "Se", "neighbours_ang": "3 Cd at 2.655, 1 Cd at 2.661", "bader_charge_e": -0.83}, {"element": "Cd", "neighbours_ang": "3 Se at 2.655, 1 Se at 2.661", "bader_charge_e": 0.83}]}, "run_times": ["r²SCAN relaxation of the perfect crystal, in the DFT code (4 atoms): 20 s on 8 vCPUs (AMD EPYC).", "a search of paths of slip on the learned potential PET-MAD (8 atoms): 34 s on 16 vCPUs (AMD EPYC).", "r²SCAN single points of the perfect crystal, in the DFT code (12 atoms): 28 s on 8 vCPUs (AMD EPYC 9755).", "r²SCAN relaxations and single points along a slip, in the DFT code, 3 runs (12 atoms): 92 to 1,108 s each on 16 vCPUs (Intel Xeon 6975P-C).", "HSE06 single points on r²SCAN's structures, in the DFT code (12 atoms): 206 s on 16 vCPUs (Intel Xeon 6975P-C).", "PBEsol search for the perfect crystal's volume, in the DFT code (4 atoms): 10 s on 8 vCPUs (Intel Xeon).", "PBEsol single points on r²SCAN's structures, in the DFT code (12 atoms): 107 s on 16 vCPUs (Intel Xeon Platinum 8488C).", "LDA search for the perfect crystal's volume, in the DFT code (4 atoms): 13 s on 8 vCPUs (Intel Xeon).", "LDA single points on r²SCAN's structures, in the DFT code (12 atoms): 72 s on 16 vCPUs (Intel Xeon 6975P-C)."]}